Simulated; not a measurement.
{"material": "I4₁md NbAs(001) on R3m GeTe(11-20)", "family": "metals on semiconductors and insulators", "design": {"substrate": "GeTe", "film": "NbAs", "fit": 1}, "method": "One abrupt interface between two stoichiometric slabs in vacuum, at 0 K, with the film strained to the substrate. The bulk runs that line the slabs up are on that build too, but HSE06's edges are from an earlier one, and keep the places that they have there against the middle of r²SCAN+rVV10's gap. Indices are on the axes of each space group's standard setting. Each crystal was relaxed beforehand in r²SCAN+rVV10 in VASP. The learned potential PET-MAD ranked its faces and endings, and with D3 chose the arrangement, and but for magnetic metals and some other magnets set the film's thinning and inner displacements and each slab's far face, which DFT holds as they are. On earlier builds of our DFT code (PAW, 480 eV, dipole correction), r²SCAN+rVV10 first relaxed up to 6 Å on each side of the interface, and the same atoms of each slab alone, for up to three pairs of endings. The reported pair is the one that then had the highest work of separation less the cost of its two cuts, which is the potential's less what the bare slabs gain in DFT. The (001) of NbAs is cut with its metal outermost. Wherever its bare slab's outer plane isn't yet wholly of As, the method starts that slab again with its outer bilayer slid and turned over, so that each Nb lies over an atom of As in the next bilayer, and each As over one of Nb. The film is then joined to the substrate again. PET-MAD, with D3, tries 48 placings of the two relaxed slabs as rigid bodies, and r²SCAN+rVV10 relaxes the best. That cell ends 0.57 J/m² above the first, so the first is reported. In the reported joined cell, NbAs's outer plane is still wholly of Nb. The other bare slab is the search's own, and may not be its lowest. Band edges are those of the unstrained bulk crystals in HSE06, plus any spin–orbit shift, lined up by the atoms' potentials in each slab's middle, and followed to the interface along any field there. The spin–orbit shifts of GeTe are HSE06's own, on that build. They're how far the whole zone's edges move, against the mean potential, when the coupling is turned on.", "check_against_measurements": {"summary": "The barriers were compared with published measurements on 249 pairs, whatever face was measured and with a pair's two barriers related by its measured gap, and were 0.45 eV off for electrons and 0.53 for holes (root mean square), with the largest misses on wide gaps. Their differences between two substrates under one metal beat predicting none, though for electrons only narrowly without the gaps of over 5 eV, but those between two metals on one substrate didn't: they were 0.44 eV off against 0.38, though 70% of those measured at 0.2 eV or more had the right sign. The works were compared with those of 62 pairs, mostly from liquid drops on ceramics or glass and then raised by 28% (the median by which the solid metals' calculated surface energies exceed their liquids' measured surface tensions), and were 0.76 J/m² too high on average, most of all on nitrides, SiC and diamond, and their differences were worse than predicting none (1.04 against 0.54 J/m²). The dipole is unchecked. Where two metals' barriers were calculated to differ by 0.65 eV or more, the measured difference was typically a third of that, so a ranking of metals is the calculation's, and may not hold in real contacts. The 25 electron barriers that were calculated at 0.6 eV or less, with 1.5 eV or more for holes, were 0.5 eV too low on average. About a fifth of the library was added after this comparison: most of its magnets, ordered alloys and semimetals, every crystal of over 24 atoms, and those with Pr, Nd or a noble gas. Eleven electron barriers with those metals, seven of them Cr's, were then 0.77 eV off, or 0.43 without Cr on BN, which was 2.2 eV too low. Three more were stopped unfinished.", "properties": {"electron barrier": {"bar": "missed, with an error in a change of substrate of 0.63 eV, against a bar of 0.40 and 1.31 for predicting no change", "least_change_taken_as_resolved": "0.65 eV"}, "hole barrier": {"bar": "missed, with an error in a change of substrate of 0.80 eV, against a bar of 0.40 and 1.71 for predicting no change", "least_change_taken_as_resolved": "0.8 eV"}}, "failed": {"a barrier's change between two metals on one substrate": "an error of 0.44 eV, against a bar of 0.40 and 0.38 for predicting no change", "work of separation": "an error in a change of 1.04 J/m², against a bar of 0.45 and 0.54 for predicting no change"}}, "known_limit": "Against measurements of liquid metals on crystals with a gap, this method's works of separation did worse than predicting no change. They are those of ideal, clean faces, and can be many times the measured ones, above all on diamond, SiC and nitrides. Our DFT code often warns that a k-mesh, which is shifted off Γ, lacks the crystal's symmetry. For 107 bulk crystals with that warning, the HSE06 gaps were within 0.1 eV of VASP's. Its effect on the slabs is untested.", "warnings": ["Nothing tests how far the two crystals would react in time, or whether this interface could be grown. Other faces, endings or oxygen contents can give very different values."], "caution": "Some of these results are doubtful; see the notes after them.", "substrate": {"formula": "GeTe", "space_group": "R3m", "lattice_lengths_A": [4.177, 4.177, 10.751], "face": "(11-20)", "cells_in_the_ending": 1, "outer_planes_before_relaxing": "GeTe, GeTe at 2.1 Å", "on_the_relaxed_bare_face": "each element's outermost atom lies at a depth of 0.0 Å for Te and 0.2 Å for Ge", "hse06_gap_eV": 0.6, "r2scan_rvv10_gap_without_spin_orbit_coupling_eV": 0.53, "spin_orbit_coupling_included": true, "bare_ionisation_energy_eV": 4.65, "bare_electron_affinity_eV": 4.05}, "film": {"formula": "NbAs", "space_group": "I4_1md", "lattice_lengths_A": [3.454, 3.454, 11.718], "face": "(001)", "cells_in_the_ending": 1, "outer_planes_before_relaxing": "Nb, As at 1.0 Å, Nb at 2.9 Å", "on_the_relaxed_bare_face": "each element's outermost atom lies at a depth of 0.0 Å for As and 1.0 Å for Nb", "note": "The lattice lengths are the unstrained crystal's, and the bare levels the strained film's.", "bare_work_function_eV": 4.41}, "fit": "9 cells of NbAs(001) on 4 of GeTe(11-20), with [1-20] along [1-102], in 103.7 Å² and 160 atoms; the film is strained by −1.2% and −2.2% in the plane and +1.9% along its normal", "values": {"electron_barrier_eV": 0.64, "hole_barrier_eV": -0.04, "work_of_separation_J_per_m2": 1.01, "shortest_distance_across_A": 2.54, "interface_dipole_eV": -0.28}, "standard_errors": {"electron_barrier_eV": 0.2, "hole_barrier_eV": 0.2, "interface_dipole_eV": 0.2}, "definitions": {"electron_barrier_eV": "The substrate's conduction edge less the Fermi level.", "hole_barrier_eV": "The Fermi level less the substrate's valence edge.", "work_of_separation_J_per_m2": "The energy to part the interface into two relaxed slabs, with the film still strained.", "shortest_distance_across_A": "The shortest distance between an atom of the substrate and one of the film.", "interface_dipole_eV": "How far joining raises the film's levels against the substrate's, from where a common vacuum level puts them.", "standard_errors": "Rough allowances for tied endings, a field in a slab, charge in r²SCAN's bands or a semimetal's gap on the k-mesh. They aren't statistical, and leave out the method's own error."}, "search": ["the learned potential PET-MAD, with D3's dispersion, relaxed 32 placings, and has a work of separation of 2.98 J/m² for this one, against its own bare slabs", "GeTe ends, before relaxing and in one cell of its face, in GeTe, GeTe at 2.1 Å", "NbAs ends, before relaxing and in one cell of its face, in Nb, As at 1.0 Å, Nb at 2.9 Å"], "other_endings": [], "bonding": "shortest distance across 2.54 Å (Nb–Ge, the film's atom first); contacts within 1.17 times their covalent radii and 0.7 Å of both atoms' shortest: Nb–Ge 11.6 per nm² at 2.54–2.93 Å, As–Ge 1.9 per nm² at 2.66 Å, Nb–Te 7.7 per nm² at 2.75–3.01 Å", "structure": {"cell_A": [[4.6, 6.002, 0.0], [-12.678, 6.002, 0.0], [0.0, 0.0, 46.08]], "symbols": "Ge Te Ge Te Ge Te Ge Te Ge Te Ge Te Ge Te Ge Te Ge Te Ge Te Ge Te Ge Te Ge Te Ge Te Ge Te Ge Te Ge Te Ge Te Ge Te Ge Te Ge Te Ge Te Ge Te Ge Te Ge Te Ge Te Ge Te Ge Te Ge Te Ge Te Ge Te Ge Te Ge Te Ge Te Ge Te Ge Te Ge Te Ge Te Ge Te Ge Te Ge Te Ge Te Ge Te Ge Te As Nb As Nb As Nb As Nb As Nb As Nb As Nb As Nb As Nb As Nb As Nb As Nb As Nb As Nb As Nb As Nb As Nb As Nb As Nb As Nb As Nb As Nb As Nb As Nb As Nb As Nb As Nb As Nb As Nb As Nb As Nb As Nb As Nb As Nb As Nb As Nb", "substrate_atoms": 88, "positions_from_the_learned_potential_A": [[-8.66, 6.07, 6.78], [-4.25, 8.76, 6.51], [-6.28, 8.94, 8.39], [-10.87, 5.78, 8.59], [-8.44, 6.08, 10.86], [-4.22, 8.8, 10.78], [-6.08, 8.99, 12.84], [-10.83, 5.79, 12.84], [-8.38, 5.99, 14.93], [-4.21, 8.8, 14.93], [-6.08, 8.99, 17.02], [-10.83, 5.79, 17.02], [-8.38, 5.99, 19.11], [-4.21, 8.8, 19.11], [-6.08, 8.99, 21.2], [-10.83, 5.79, 21.2], [-8.39, 5.98, 23.41], [-4.29, 8.78, 23.36], [-6.12, 9.09, 25.5], [-10.9, 5.87, 25.44], [-6.27, 6.02, 28.19], [-4.01, 9.1, 27.4], [-4.34, 6.07, 6.78], [-4.53, 2.76, 6.51], [-1.96, 8.94, 8.39], [-6.56, 5.78, 8.59], [-4.13, 6.08, 10.86], [-4.5, 2.79, 10.78], [-1.76, 8.99, 12.84], [-6.51, 5.79, 12.84], [-4.06, 5.99, 14.93], [-4.49, 2.79, 14.93], [-1.76, 8.99, 17.02], [-6.51, 5.79, 17.02], [-4.06, 5.99, 19.11], [-4.49, 2.79, 19.11], [-1.76, 8.99, 21.2], [-6.51, 5.79, 21.2], [-4.19, 5.92, 23.44], [-4.41, 2.77, 23.31], [-2.0, 8.92, 25.39], [-6.39, 5.73, 25.43], [-2.66, 5.43, 28.14], [-4.7, 2.5, 27.34], [4.3, 6.07, 6.78], [-8.57, 8.76, 6.51], [2.08, 2.94, 8.39], [2.08, 5.78, 8.59], [-0.09, 0.08, 10.86], [-8.54, 8.8, 10.78], [2.28, 2.99, 12.84], [2.13, 5.79, 12.84], [4.58, 5.99, 14.93], [-8.53, 8.8, 14.93], [2.28, 2.99, 17.02], [2.13, 5.79, 17.02], [4.58, 5.99, 19.11], [-8.53, 8.8, 19.11], [2.28, 2.99, 21.2], [2.13, 5.79, 21.2], [4.57, 5.98, 23.32], [-8.48, 8.82, 23.28], [2.28, 3.01, 25.22], [2.16, 5.8, 25.22], [0.21, 0.51, 27.74], [-8.68, 9.31, 27.65], [-0.02, 6.07, 6.78], [-0.21, 2.76, 6.51], [-2.24, 2.94, 8.39], [-2.24, 5.78, 8.59], [0.19, 6.08, 10.86], [-0.18, 2.79, 10.78], [-2.04, 2.99, 12.84], [-2.19, 5.79, 12.84], [0.26, 5.99, 14.93], [-0.17, 2.79, 14.93], [-2.04, 2.99, 17.02], [-2.19, 5.79, 17.02], [0.26, 5.99, 19.11], [-0.17, 2.79, 19.11], [-2.04, 2.99, 21.2], [-2.19, 5.79, 21.2], [0.17, 5.96, 23.28], [-0.11, 2.8, 23.3], [-2.17, 2.99, 25.23], [-2.21, 5.75, 25.41], [0.96, 5.86, 27.66], [0.1, 3.17, 27.4], [-7.1, 9.65, 39.57], [-9.71, 4.98, 38.6], [-6.78, 11.32, 36.6], [-5.43, 9.32, 35.6], [-9.71, 4.98, 33.63], [-7.09, 9.64, 32.66], [-8.78, 9.96, 30.78], [-7.42, 7.92, 29.76], [2.25, 4.31, 39.57], [4.24, 5.65, 38.6], [2.57, 5.99, 36.6], [-8.76, 9.99, 35.6], [4.23, 5.66, 33.63], [2.23, 4.33, 32.65], [0.6, 4.69, 30.65], [1.94, 2.7, 29.63], [-1.08, 4.98, 39.57], [0.91, 6.32, 38.6], [-0.76, 6.65, 36.6], [0.59, 4.65, 35.6], [0.9, 6.34, 33.63], [-1.05, 4.99, 32.65], [-2.73, 5.41, 30.78], [-1.44, 3.45, 29.71], [-4.4, 5.65, 39.57], [-2.42, 6.98, 38.6], [-4.09, 7.32, 36.6], [-2.74, 5.32, 35.6], [-2.39, 7.01, 33.63], [-4.39, 5.66, 32.7], [-6.05, 5.95, 30.8], [-4.67, 4.11, 29.61], [-7.73, 6.32, 39.57], [-5.75, 7.65, 38.6], [-7.41, 7.99, 36.6], [-6.07, 5.99, 35.6], [-5.74, 7.66, 33.64], [-7.76, 6.34, 32.64], [-9.45, 6.62, 30.61], [-8.03, 4.66, 29.68], [-11.06, 6.98, 39.57], [-9.08, 8.32, 38.6], [1.94, 2.65, 36.6], [-9.4, 6.65, 35.6], [-9.1, 8.32, 33.64], [-11.07, 6.98, 32.61], [-0.04, 1.36, 30.64], [-6.84, 11.26, 29.73], [-1.71, 1.65, 39.57], [0.27, 2.98, 38.6], [-1.39, 3.32, 36.6], [-0.05, 1.32, 35.6], [0.26, 2.97, 33.63], [-1.72, 1.65, 32.61], [-3.33, 1.97, 30.59], [2.67, 5.92, 29.64], [-0.44, 8.32, 39.57], [-3.06, 3.65, 38.6], [-4.72, 3.98, 36.6], [-3.38, 1.99, 35.6], [-3.05, 3.64, 33.63], [-0.43, 8.33, 32.57], [-2.09, 8.66, 30.58], [-0.77, 6.66, 29.59], [-3.77, 8.98, 39.57], [-6.38, 4.31, 38.6], [-8.05, 4.65, 36.6], [-2.1, 8.65, 35.6], [-6.4, 4.31, 33.63], [-3.75, 8.98, 32.59], [-5.45, 9.27, 30.65], [-4.14, 7.24, 29.58]], "relaxed_positions_A": [[-8.66, 6.07, 6.78], [-4.25, 8.76, 6.51], [-6.28, 8.94, 8.39], [-10.87, 5.78, 8.59], [-8.44, 6.08, 10.86], [-4.22, 8.8, 10.78], [-6.08, 8.99, 12.84], [-10.83, 5.79, 12.84], [-8.38, 5.99, 14.93], [-4.21, 8.8, 14.93], [-6.08, 8.99, 17.02], [-10.83, 5.79, 17.02], [-8.38, 5.99, 19.11], [-4.21, 8.8, 19.11], [-6.08, 8.99, 21.2], [-10.83, 5.79, 21.2], [-8.53, 5.93, 23.47], [-4.26, 8.77, 23.29], [-6.16, 9.1, 25.32], [-10.79, 5.84, 25.38], [-6.36, 6.08, 28.16], [-4.17, 9.2, 27.4], [-4.34, 6.07, 6.78], [-4.53, 2.76, 6.51], [-1.96, 8.94, 8.39], [-6.56, 5.78, 8.59], [-4.13, 6.08, 10.86], [-4.5, 2.79, 10.78], [-1.76, 8.99, 12.84], [-6.51, 5.79, 12.84], [-4.06, 5.99, 14.93], [-4.49, 2.79, 14.93], [-1.76, 8.99, 17.02], [-6.51, 5.79, 17.02], [-4.06, 5.99, 19.11], [-4.49, 2.79, 19.11], [-1.76, 8.99, 21.2], [-6.51, 5.79, 21.2], [-4.23, 5.92, 23.36], [-4.45, 2.76, 23.3], [-2.07, 8.97, 25.45], [-6.45, 5.75, 25.42], [-2.75, 5.49, 28.14], [-4.78, 2.51, 27.38], [4.3, 6.07, 6.78], [-8.57, 8.76, 6.51], [2.08, 2.94, 8.39], [2.08, 5.78, 8.59], [-0.09, 0.08, 10.86], [-8.54, 8.8, 10.78], [2.28, 2.99, 12.84], [2.13, 5.79, 12.84], [4.58, 5.99, 14.93], [-8.53, 8.8, 14.93], [2.28, 2.99, 17.02], [2.13, 5.79, 17.02], [4.58, 5.99, 19.11], [-8.53, 8.8, 19.11], [2.28, 2.99, 21.2], [2.13, 5.79, 21.2], [4.63, 5.96, 23.36], [-8.46, 8.77, 23.26], [2.28, 2.95, 25.17], [2.23, 5.75, 25.29], [-0.69, 0.56, 27.87], [-8.66, 9.13, 27.51], [-0.02, 6.07, 6.78], [-0.21, 2.76, 6.51], [-2.24, 2.94, 8.39], [-2.24, 5.78, 8.59], [0.19, 6.08, 10.86], [-0.18, 2.79, 10.78], [-2.04, 2.99, 12.84], [-2.19, 5.79, 12.84], [0.26, 5.99, 14.93], [-0.17, 2.79, 14.93], [-2.04, 2.99, 17.02], [-2.19, 5.79, 17.02], [0.26, 5.99, 19.11], [-0.17, 2.79, 19.11], [-2.04, 2.99, 21.2], [-2.19, 5.79, 21.2], [0.2, 5.95, 23.26], [-0.14, 2.78, 23.29], [-2.26, 2.96, 25.12], [-2.3, 5.7, 25.4], [1.14, 5.56, 27.82], [-0.04, 3.12, 27.32], [-7.23, 9.75, 39.63], [-9.85, 5.08, 38.66], [-6.91, 11.42, 36.66], [-5.57, 9.42, 35.66], [-9.86, 5.07, 33.66], [-7.23, 9.74, 32.66], [-8.91, 10.04, 30.75], [-7.53, 7.97, 29.74], [2.12, 4.41, 39.63], [4.1, 5.75, 38.66], [2.44, 6.09, 36.66], [-8.89, 10.09, 35.66], [4.11, 5.76, 33.67], [2.11, 4.42, 32.7], [0.42, 4.73, 30.73], [1.83, 2.85, 29.56], [-1.21, 5.08, 39.63], [0.77, 6.41, 38.66], [-0.89, 6.75, 36.66], [0.46, 4.75, 35.66], [0.78, 6.44, 33.68], [-1.2, 5.08, 32.72], [-2.84, 5.5, 30.8], [-1.57, 3.51, 29.68], [-4.54, 5.75, 39.63], [-2.55, 7.08, 38.66], [-4.22, 7.42, 36.66], [-2.87, 5.42, 35.66], [-2.55, 7.11, 33.68], [-4.53, 5.75, 32.74], [-6.19, 6.04, 30.82], [-4.78, 4.22, 29.59], [-7.87, 6.41, 39.63], [-5.88, 7.75, 38.66], [-7.55, 8.09, 36.66], [-6.2, 6.09, 35.66], [-5.89, 7.76, 33.68], [-7.91, 6.43, 32.65], [-9.62, 6.7, 30.57], [-8.13, 4.73, 29.67], [-11.2, 7.08, 39.63], [-9.21, 8.42, 38.66], [1.8, 2.75, 36.66], [-9.53, 6.75, 35.66], [-9.22, 8.42, 33.68], [-11.19, 7.09, 32.64], [-0.12, 1.46, 30.65], [-7.07, 11.35, 29.59], [-1.85, 1.75, 39.63], [0.14, 3.08, 38.66], [-1.53, 3.42, 36.66], [-0.18, 1.42, 35.66], [0.14, 3.07, 33.69], [-1.83, 1.76, 32.66], [-3.49, 2.16, 30.67], [2.44, 6.09, 29.95], [-0.57, 8.42, 39.63], [-3.19, 3.75, 38.66], [-4.86, 4.08, 36.66], [-3.51, 2.09, 35.66], [-3.2, 3.74, 33.69], [-0.58, 8.44, 32.62], [-2.22, 8.75, 30.58], [-0.87, 6.74, 29.6], [-3.9, 9.08, 39.63], [-6.52, 4.41, 38.66], [-8.18, 4.75, 36.66], [-2.24, 8.75, 35.66], [-6.55, 4.41, 33.67], [-3.91, 9.09, 32.6], [-5.61, 9.39, 30.61], [-4.28, 7.33, 29.59]], "largest_force_eV_per_A": 0.036}, "notes_on_the_results": {"warnings": ["The Fermi level has reached r²SCAN's own valence band, whose carriers hold it back, so the barriers are less sure. The edges are read just behind the relaxed atoms.", "A negative barrier's size isn't reliable, since the edges were corrected after the charge had settled, and the k-mesh misses the band's extremum. It means that there is little or no barrier, and that the other is about the gap.", "The joined cell has rearranged, moving an atom of Ge in GeTe by 2.1 Å, and another search could end elsewhere.", "The crystals have begun to react or mix, and the values include that. These atoms have lost at least half of their shortest bonds to their own crystal, and are bonded to the other: 2 Ge of GeTe (from Te to As) and 1 Te of GeTe (from Ge to Nb).", "Alone, the slab of NbAs has rearranged, moving an atom of Nb by 2.1 Å. Its bare levels are that slab's, and the work is measured against it.", "The new slab is one more start, and not a search of the face's reconstructions, and the second joined cell is one more placing. A lower joined cell would have a higher work, and could have another line-up and dipole. The comparison with measurements had each search's own bare slabs and joined cell, so it doesn't test a work that is found this way.", "The comparison with measurements had no search of the whole zone, and took every spin–orbit shift from r²SCAN, so it doesn't test how the edges of GeTe are found here."]}, "run_times": ["structure search with the learned potential PET-MAD and D3 (160 atoms): 235 s on 16 vCPUs (AMD EPYC).", "r²SCAN+rVV10 potentials and edges of a bulk crystal in our DFT code (2 atoms): 11 s on 16 vCPUs (AMD EPYC).", "HSE06 band edges of a bulk crystal in our DFT code (2 atoms): 11 s on 16 vCPUs (AMD EPYC).", "r²SCAN+rVV10 relaxation of a slab in our DFT code, 4 runs (72 to 160 atoms): 60 to 1,488 s each on 16 vCPUs (AMD EPYC).", "r²SCAN+rVV10 single point of a slab in our DFT code, 3 runs (72 to 160 atoms): 71 to 367 s each on 16 vCPUs (AMD EPYC, Intel Xeon).", "r²SCAN+rVV10 single point of a slab in our DFT code, 2 runs (160 atoms): 280 to 470 s each on 16 vCPUs (AMD EPYC, Intel Xeon).", "r²SCAN+rVV10 single point of a slab in our DFT code, 3 runs (72 to 88 atoms): 63 to 161 s each on 8 vCPUs (Intel Xeon).", "potentials and band edges of a bulk crystal in our DFT code, in r²SCAN+rVV10 (2 atoms): 8 s on 16 vCPUs (AMD EPYC).", "r²SCAN+rVV10 relaxation of a slab in our DFT code (72 atoms): 101 s on 8 vCPUs (AMD EPYC).", "search of a film's placings with the learned potential PET-MAD and D3 (160 atoms): 66 s on 16 vCPUs (Intel Xeon).", "r²SCAN+rVV10 relaxation of a slab in our DFT code (160 atoms): 581 s on 16 vCPUs (Intel Xeon).", "HSE06 band edges of GeTe, at listed points and over the zone, in our DFT code (2 atoms): 11 s on 16 vCPUs (AMD EPYC).", "HSE06 band edges of GeTe over the zone, without and with spin–orbit coupling, each started from r²SCAN, in our DFT code (2 atoms): 110 s on 16 vCPUs (Intel Xeon)."]}